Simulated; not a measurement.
{"film": "amorphous In–Zn oxide (In:Zn = 1:3)", "defect": "an added N₂ molecule", "series": "N₂ molecules in amorphous In–Zn oxide (In:Zn = 1:3), from site to site", "method": "Plane-wave PAW DFT in our DFT code, at the one k-point (¼, ¼, ¼) and at the film's own fixed lattice. r²SCAN found the structures, with the middle of a smooth cutoff at 330 eV in the searches and then at 540 eV. HSE06, DD-PBE0 and HISS are single points at those structures, at 510 eV. DD-PBE0 has 1/ε∞ = 0.252 of exact exchange, by the film's calculated ε∞, and HISS is a double range-separated hybrid. An even number of electrons was relaxed without spin, and then tested for a lower magnetic state in r²SCAN, but not in the hybrids. \"HSE06, relaxed\" is no single point, but has each structure converged again in HSE06. At each charge DFT relaxed starting structures about the site. Where a first round of those gave a form of the wanted sort, with an even number of electrons, a learned potential proposed more. The lowest form of that sort was taken, which needn't be the lowest in the cell. Where hops were searched, it then settled, step by step, into any lower minimum that it reaches with its charge kept, either over less than 0.2 eV or, if that minimum is no hop away, by a way no higher than its lowest hop. The film wasn't annealed about it. Only whole, neutral N₂ was searched. The first starts lay within about 3.5 Å of the chosen O, and were followed wherever they relaxed to. No dispersion correction was added, which would lower a molecule's energy in the film. Its turning and rattling are treated as harmonic vibrations, which is crude in a wide void. A hop moves the defect by over 1.5 Å, or changes which anions are bonded to each other. It keeps its charge all the way, and in r²SCAN has a barrier back of at least 0.15 eV. Ways on which the charge leaves for a band weren't aimed at, and don't count. A hop may only cross the void that it's in, and leaving that can take several times as much, so the lowest doesn't show how mobile it is. It starts beside its cell's widest void, so the barriers to leaving that are probably higher than those between narrower places. A hop's barrier is r²SCAN's highest saddle over the start, with no zero-point energy or correction for images. Where it has several, those within 0.1 eV of that one were tested too, and some lower ones, as where its prefactor is large. Its rate adds the waiting time over any of them that lengthens the wait by a quarter or more in some method. An untested one may still be the slowest. A rate is along that one way, and counts no time in any minimum but the start. A hop's end may fall further. A single hop may be undone, so these aren't the activation energies of diffusion. Climbing-image nudged elastic bands (NEBs) ran towards the likeliest neighbouring minima. A saddle was sought at each hump, and any that converged was relaxed down both sides, until saddles, or NEBs with no hump, joined the two ends, or a few rounds had run. The lowest hops found are given, with each sort of end in turn. Rates are from harmonic transition-state theory with quantum modes and no thermal expansion, times Skodje and Truhlar's tunnelling factor for a parabolic barrier. A prefactor is one saddle's rate divided by exp(−barrier/kT), so it includes the zero-point energy, which the barrier leaves out. Every method's rate has r²SCAN's prefactor, in which any other mode within 15 cm⁻¹ of zero counts as 15. The modes are the whole cell's, at the lower cutoff. Structures and charges are r²SCAN's. A way that was still unjoined after a few rounds of NEBs was dropped, unless those put it under every joined hop, in which case more were run. In, Ga and Zn count as bonded to O, F or N within 2.65, 2.35 and 2.5 Å, and to Cl within 0.35 more. Two anions are bonded within 2.1 Å, or 2.3 with Cl. A metal's count of O leaves out an added O₂. Its bond to O is broken or made if it passes that length by 0.15 Å on both sides.", "film's_making": "The film is modelled by 7 cubic, periodic and stoichiometric cells of 153 atoms, with no surface and no hydrogen of their own. A learned potential cooled each from a melt, at 30 K/ps from 1,900 to 700 K, at no pressure. Most compositions were cooled more slowly, but those like this one then tend to crystallise. 3 more of this film's cells were dropped for beginning to crystallise. r²SCAN relaxed the cells to zero pressure, though a cube keeps a shear stress of about 1 GPa, and aged them: it put a vacancy (neutral, and +2) or a proton at each O, or a hydride beside each metal atom, relaxed, undid that and relaxed again, and kept any form that was over 0.04 eV lower with no O–O or metal–metal bond. A wider search can still find lower ones. A sputtered or ALD film isn't made so, and its structure may differ.", "known_errors": "At 14 sites of seven such defects in two compositions, r²SCAN's search was repeated with about twice the starts and paths. Two, of F and Cl in an O's place, found lower starts and hadn't ended. Of the others' 14 lowest barriers, eight stayed within 0.05 eV, and six fell, by 3 to 23%, so a lower hop is often missed. Converged again in cells four times as large, in r²SCAN at the lower cutoff, 13 barriers moved by 0.06 eV (root mean square; 4% of their mean), and one of them by about 20%. Another, which moves 26 atoms, didn't converge there. At the same structures, 94 r²SCAN barriers, none of them O₂'s, differed in VASP by 0.05 eV (root mean square; 4% of their mean), and the oxide ion's by 9%. Against the RPA at the same structures, 131 barriers of F, Cl, N₂ and the oxide ion differed by 8% in r²SCAN, 4% in HSE06, 5% in DD-PBE0 and 14% in HISS (root mean squares, over their mean of 1.3 eV). These defects' prefactors weren't tested, and nor was the harmonic approximation.", "lab_check": "We know of no measured barrier or rate that is surely this defect's, so these values are unchecked.", "cell": {"atoms": "In18 Zn54 O81", "side_Å": 12.42, "film's_density_g/cm³": 6.03}, "site": "cell 7, site 84, an O that was chosen beside its cell's widest void", "charges": [{"charge": "0", "start": {"it_is": "an N₂ molecule", "bonds": ["N–N at 1.096 Å"], "its_anions": [{"atom": "N", "its_metals_(and_how_many_O_each_has)": "Zn at 2.50 Å (4 O)", "Bader_charge_e": -0.05}, {"atom": "N", "its_metals_(and_how_many_O_each_has)": "none", "Bader_charge_e": -0.08}]}, "search": "12 relaxations at neighbouring places, 10 NEBs and 9 saddles, some of which may be the same", "hops": [{"hop": "N₂ moves to another place", "its_move_Å": 4.21, "saddles_on_the_way": 2, "film's_change": {"furthest_move": "N by 4.54 Å", "move_over_0.5_Å": "2 N and 1 O", "bonds_made": "1 Zn–O"}, "saddle": {"its_unstable_mode_moves_most": "N", "bonds": ["N–N at 1.101 Å"], "its_anions": [{"atom": "N", "its_metals_(and_how_many_O_each_has)": "Zn at 2.44 Å (4 O)", "Bader_charge_e": -0.05}, {"atom": "N", "its_metals_(and_how_many_O_each_has)": "none", "Bader_charge_e": -0.07}], "atoms_within_3.5_Å_of_the_moving_N_xyz": "N 0.00 0.00 0.00; N 0.97 -0.51 0.08; Zn 0.15 2.35 -0.64; Zn 0.14 -0.23 2.51; O 1.94 1.76 -0.15; O -0.97 -1.60 1.84; O 0.11 -2.06 -1.65; Zn -0.63 -2.62 0.09; O -0.01 1.16 -2.49; O -0.58 1.56 2.47; O -1.66 2.65 -0.20; Zn 0.42 -0.64 -3.05; Zn 2.77 0.62 -1.53; Zn -2.24 2.01 1.51; O 2.00 0.07 2.81", "imaginary_wavenumber_cm⁻¹": 72}, "end": {"it_is": "an N₂ molecule", "bonds": ["N–N at 1.098 Å"], "its_anions": [{"atom": "N", "its_metals_(and_how_many_O_each_has)": "Zn at 2.29 Å (4 O), Zn at 2.49 Å (4 O)", "Bader_charge_e": -0.05}, {"atom": "N", "its_metals_(and_how_many_O_each_has)": "In at 2.38 Å (5 O)", "Bader_charge_e": -0.12}]}, "end_over_the_start_eV": {"r²SCAN": 0.76, "HSE06": 0.85, "DD-PBE0": 0.86, "HISS": 0.96, "HSE06, relaxed": 0.85}, "barrier_eV": {"r²SCAN": 1.88, "HSE06": 1.95, "DD-PBE0": 1.95, "HISS": 2.03, "HSE06, relaxed": 1.94}, "barrier's_range_across_methods": {"eV": 0.14, "percent_of_their_mean": 7}, "zero-point_change_eV": -0.02, "rates": {"100 °C": {"prefactor_THz": 42.0, "log10_of_the_rate_per_second": {"r²SCAN": -11.8, "HSE06": -12.7, "DD-PBE0": -12.7, "HISS": -13.7, "HSE06, relaxed": -12.6}, "range_in_decades": 1.9}, "250 °C": {"prefactor_THz": 42.0, "log10_of_the_rate_per_second": {"r²SCAN": -4.5, "HSE06": -5.2, "DD-PBE0": -5.2, "HISS": -5.9, "HSE06, relaxed": -5.1}, "range_in_decades": 1.4}, "400 °C": {"prefactor_THz": 42.0, "log10_of_the_rate_per_second": {"r²SCAN": -0.5, "HSE06": -1.0, "DD-PBE0": -1.0, "HISS": -1.5, "HSE06, relaxed": -0.9}, "range_in_decades": 1.1}}}], "barriers_of_the_other_hops_that_were_found,_in_r²SCAN_at_the_lower_cutoff_eV": [2.9]}], "note_on_the_runs": "A run of rough relaxations has up to four, with the time of all and the steps of the longest.", "run_times": ["rough r²SCAN relaxations of a search, in our DFT code, 3 runs (155 atoms): 471 to 657 s each on 4 vCPUs (AMD EPYC).", "rough r²SCAN bands, with their saddles and descents, in our DFT code, 10 runs (155 atoms): 379 to 6,222 s each on 4 vCPUs (AMD EPYC, Intel Xeon).", "r²SCAN saddle search and single point, in our DFT code (155 atoms): 500 s on 8 vCPUs (Intel Xeon).", "single points in HSE06, DD-PBE0, HISS, with the search for lower states, in our DFT code, 2 runs (155 atoms): 668 to 1,257 s each on 16 vCPUs (AMD EPYC, Intel Xeon).", "HSE06 saddle search and single point, in our DFT code (155 atoms): 1,732 s on 16 vCPUs (Intel Xeon).", "r²SCAN relaxation and single point, in our DFT code (155 atoms): 190 s on 8 vCPUs (AMD EPYC).", "HSE06 relaxation and single point, in our DFT code (155 atoms): 685 s on 16 vCPUs (Intel Xeon).", "the whole cell's rough r²SCAN force constants, by finite differences, in our DFT code, 2 runs (155 atoms): 191 to 197 s each on one H100."]}